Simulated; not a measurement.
{"series": "Selective deposition: MoCp₂H₂ [bis(cyclopentadienyl)dihydridomolybdenum] on a layer of each inhibitor on amorphous SiO₂ with 4.1 OH per nm²", "what_changes": "the inhibitor", "about": "These values are gathered from the members' own records, and the series may have further members that aren't given here. A pair of members is compared in the methods that have both. The methods disagree on it if two put it in opposite orders, each by more than any stated margin, and it's otherwise too close to tell if one is within that margin. Signs are counted likewise. A percentage is null where the mean size is within the margin. Agreement between methods doesn't show that they're right.", "quantities": [{"quantity": "the whole precursor's adsorption energy on the full layer, in eV", "methods_and_checks": ["Plane-wave PAW DFT on slabs in the DFT code. Learned potentials proposed the structures, r²SCAN+rVV10 converged them, and any other method is a single point on those. Energies have no zero-point terms. Each member has the fastest of its searched reactions, by transition-state theory at 250 °C and 10 Pa, so the sort can change along the series. A product can fall back until its by-product leaves, or until a further step uses it up, which is assumed to take a second. An H atom that splits off an arriving molecule on a metal is assumed not to return. The layer is one packing in a small periodic cell, on an ideal slab, and a missing molecule repeats in every cell. A real layer has a range of gaps, and boundaries and dirt, and can spread aside to make room. A co-reactant can also change it, as by hydrolysing a silane's remaining ligands. So these numbers don't say whether a real film grows. No barrier in a layer has been checked against a measurement. Forty cases on layers were searched again, from another seed and with twice the effort. In r²SCAN+rVV10, 76 bound states moved by 0.06 eV on average (5% of the binding), and three were lower by 0.2 to 0.9 eV. 126 reactions' tops moved by 0.15 eV (13% of their mean distance from the gas's level): 12 were lower by 0.2 to 1.3 eV, and 14 higher by 0.2 to 1.0. So the fastest rate at 250 °C moved over a hundredfold on 17 of 75 faces. Both searches share their potentials and their rules for sites, and can miss the same path. These are calculated steps on ideal slabs, and no forecast of whether or where a film grows, even where the methods agree. A rule that we built on such steps called 22 of 50 published cases of selective deposition rightly (44%), where always saying “no selectivity” gets 25."], "members": [{"member": "AcOH [acetic acid]", "r²SCAN+rVV10": -0.75, "rev-vdW-DF2": -0.67, "optB88-vdW": -0.95, "HSE06-D3(BJ)": -0.79, "ωB97M-V": -0.83}, {"member": "SiMe₂(NMe₂)₂ [bis(dimethylamino)dimethylsilane]", "r²SCAN+rVV10": -0.79, "rev-vdW-DF2": -0.77, "optB88-vdW": -1.09, "HSE06-D3(BJ)": -0.88, "ωB97M-V": -0.9}, {"member": "SiMe₃(NMe₂) [(dimethylamino)trimethylsilane]", "r²SCAN+rVV10": -0.59, "rev-vdW-DF2": -0.52, "optB88-vdW": -0.79, "HSE06-D3(BJ)": -0.64, "ωB97M-V": -0.72}], "agreement": {"margin": 0.1, "all methods": {"on_each_member's_sign": {"agree": 3, "disagree": 0}, "on_each_pair's_order": {"agree": 2, "disagree": 0, "too_close_to_tell": 1}}, "rev-vdW-DF2 against r²SCAN+rVV10": {"on_each_member's_sign": {"agree": 3, "disagree": 0}, "on_each_pair's_order": {"agree": 2, "disagree": 0, "too_close_to_tell": 1}, "mean_difference": 0.0567, "mean_absolute_difference_as_percent_of_the_mean_size": 8.0, "mean_absolute_difference_in_changes_between_members_as_percent_of_their_mean_size": 30.0}, "optB88-vdW against r²SCAN+rVV10": {"on_each_member's_sign": {"agree": 3, "disagree": 0}, "on_each_pair's_order": {"agree": 2, "disagree": 0, "too_close_to_tell": 1}, "mean_difference": -0.233, "mean_absolute_difference_as_percent_of_the_mean_size": 32.9, "mean_absolute_difference_in_changes_between_members_as_percent_of_their_mean_size": 50.0}, "HSE06-D3(BJ) against r²SCAN+rVV10": {"on_each_member's_sign": {"agree": 3, "disagree": 0}, "on_each_pair's_order": {"agree": 2, "disagree": 0, "too_close_to_tell": 1}, "mean_difference": -0.06, "mean_absolute_difference_as_percent_of_the_mean_size": 8.5, "mean_absolute_difference_in_changes_between_members_as_percent_of_their_mean_size": 25.0}, "ωB97M-V against r²SCAN+rVV10": {"on_each_member's_sign": {"agree": 3, "disagree": 0}, "on_each_pair's_order": {"agree": 2, "disagree": 0, "too_close_to_tell": 1}, "mean_difference": -0.107, "mean_absolute_difference_as_percent_of_the_mean_size": 15.0, "mean_absolute_difference_in_changes_between_members_as_percent_of_their_mean_size": 25.0}}}, {"quantity": "the whole precursor's adsorption energy on the layer with one molecule missing, in eV", "methods_and_checks": ["Plane-wave PAW DFT on slabs in the DFT code. Learned potentials proposed the structures, r²SCAN+rVV10 converged them, and any other method is a single point on those. Energies have no zero-point terms. Each member has the fastest of its searched reactions, by transition-state theory at 250 °C and 10 Pa, so the sort can change along the series. A product can fall back until its by-product leaves, or until a further step uses it up, which is assumed to take a second. An H atom that splits off an arriving molecule on a metal is assumed not to return. The layer is one packing in a small periodic cell, on an ideal slab, and a missing molecule repeats in every cell. A real layer has a range of gaps, and boundaries and dirt, and can spread aside to make room. A co-reactant can also change it, as by hydrolysing a silane's remaining ligands. So these numbers don't say whether a real film grows. No barrier in a layer has been checked against a measurement. Forty cases on layers were searched again, from another seed and with twice the effort. In r²SCAN+rVV10, 76 bound states moved by 0.06 eV on average (5% of the binding), and three were lower by 0.2 to 0.9 eV. 126 reactions' tops moved by 0.15 eV (13% of their mean distance from the gas's level): 12 were lower by 0.2 to 1.3 eV, and 14 higher by 0.2 to 1.0. So the fastest rate at 250 °C moved over a hundredfold on 17 of 75 faces. Both searches share their potentials and their rules for sites, and can miss the same path. These are calculated steps on ideal slabs, and no forecast of whether or where a film grows, even where the methods agree. A rule that we built on such steps called 22 of 50 published cases of selective deposition rightly (44%), where always saying “no selectivity” gets 25."], "members": [{"member": "AcOH [acetic acid]", "r²SCAN+rVV10": -0.67, "rev-vdW-DF2": -0.59, "optB88-vdW": -0.85, "HSE06-D3(BJ)": -0.69, "ωB97M-V": -0.74}, {"member": "SiMe₂(NMe₂)₂ [bis(dimethylamino)dimethylsilane]", "r²SCAN+rVV10": -0.74, "rev-vdW-DF2": -0.68, "optB88-vdW": -1.02, "HSE06-D3(BJ)": -0.87, "ωB97M-V": -0.88}, {"member": "SiMe₃(NMe₂) [(dimethylamino)trimethylsilane]", "r²SCAN+rVV10": -0.71, "rev-vdW-DF2": -0.67, "optB88-vdW": -0.93, "HSE06-D3(BJ)": -0.81, "ωB97M-V": -0.79}], "agreement": {"margin": 0.1, "all methods": {"on_each_member's_sign": {"agree": 3, "disagree": 0}, "on_each_pair's_order": {"agree": 0, "disagree": 0, "too_close_to_tell": 3}}, "rev-vdW-DF2 against r²SCAN+rVV10": {"on_each_member's_sign": {"agree": 3, "disagree": 0}, "on_each_pair's_order": {"agree": 0, "disagree": 0, "too_close_to_tell": 3}, "mean_difference": 0.06, "mean_absolute_difference_as_percent_of_the_mean_size": 8.5, "mean_absolute_difference_in_changes_between_members_as_percent_of_their_mean_size": null}, "optB88-vdW against r²SCAN+rVV10": {"on_each_member's_sign": {"agree": 3, "disagree": 0}, "on_each_pair's_order": {"agree": 0, "disagree": 0, "too_close_to_tell": 3}, "mean_difference": -0.227, "mean_absolute_difference_as_percent_of_the_mean_size": 32.1, "mean_absolute_difference_in_changes_between_members_as_percent_of_their_mean_size": null}, "HSE06-D3(BJ) against r²SCAN+rVV10": {"on_each_member's_sign": {"agree": 3, "disagree": 0}, "on_each_pair's_order": {"agree": 0, "disagree": 0, "too_close_to_tell": 3}, "mean_difference": -0.0833, "mean_absolute_difference_as_percent_of_the_mean_size": 11.8, "mean_absolute_difference_in_changes_between_members_as_percent_of_their_mean_size": null}, "ωB97M-V against r²SCAN+rVV10": {"on_each_member's_sign": {"agree": 3, "disagree": 0}, "on_each_pair's_order": {"agree": 0, "disagree": 0, "too_close_to_tell": 3}, "mean_difference": -0.0967, "mean_absolute_difference_as_percent_of_the_mean_size": 13.7, "mean_absolute_difference_in_changes_between_members_as_percent_of_their_mean_size": null}}}, {"quantity": "the energy of the fastest reaction's top on the full layer, from the reactants, in eV", "methods_and_checks": ["Plane-wave PAW DFT on slabs in the DFT code. Learned potentials proposed the structures, r²SCAN+rVV10 converged them, and any other method is a single point on those. Energies have no zero-point terms. Each member has the fastest of its searched reactions, by transition-state theory at 250 °C and 10 Pa, so the sort can change along the series. A product can fall back until its by-product leaves, or until a further step uses it up, which is assumed to take a second. An H atom that splits off an arriving molecule on a metal is assumed not to return. The layer is one packing in a small periodic cell, on an ideal slab, and a missing molecule repeats in every cell. A real layer has a range of gaps, and boundaries and dirt, and can spread aside to make room. A co-reactant can also change it, as by hydrolysing a silane's remaining ligands. So these numbers don't say whether a real film grows. No barrier in a layer has been checked against a measurement. Forty cases on layers were searched again, from another seed and with twice the effort. In r²SCAN+rVV10, 76 bound states moved by 0.06 eV on average (5% of the binding), and three were lower by 0.2 to 0.9 eV. 126 reactions' tops moved by 0.15 eV (13% of their mean distance from the gas's level): 12 were lower by 0.2 to 1.3 eV, and 14 higher by 0.2 to 1.0. So the fastest rate at 250 °C moved over a hundredfold on 17 of 75 faces. Both searches share their potentials and their rules for sites, and can miss the same path. These are calculated steps on ideal slabs, and no forecast of whether or where a film grows, even where the methods agree. A rule that we built on such steps called 22 of 50 published cases of selective deposition rightly (44%), where always saying “no selectivity” gets 25."], "members": [{"member": "SiMe₂(NMe₂)₂ [bis(dimethylamino)dimethylsilane]", "note": "O–H* + MoCp₂H₂ → O–MoH(C₅H₅)₂* + H₂.", "r²SCAN+rVV10": 2.26, "rev-vdW-DF2": 2.31, "optB88-vdW": 1.88, "HSE06-D3(BJ)": 2.36, "ωB97M-V": 2.28}, {"member": "SiMe₃(NMe₂) [(dimethylamino)trimethylsilane]", "note": "O–H* + MoCp₂H₂ → O–MoH(C₅H₅)₂* + H₂. Its top is a constrained structure, and no saddle.", "r²SCAN+rVV10": 3.04, "rev-vdW-DF2": 3.17, "optB88-vdW": 2.78, "HSE06-D3(BJ)": 3.22, "ωB97M-V": 3.0}], "agreement": {"margin": 0.1, "all methods": {"on_each_member's_sign": {"agree": 2, "disagree": 0}, "on_each_pair's_order": {"agree": 1, "disagree": 0}}, "rev-vdW-DF2 against r²SCAN+rVV10": {"on_each_member's_sign": {"agree": 2, "disagree": 0}, "on_each_pair's_order": {"agree": 1, "disagree": 0}, "mean_difference": 0.09, "mean_absolute_difference_as_percent_of_the_mean_size": 3.4, "mean_absolute_difference_in_changes_between_members_as_percent_of_their_mean_size": 10.3}, "optB88-vdW against r²SCAN+rVV10": {"on_each_member's_sign": {"agree": 2, "disagree": 0}, "on_each_pair's_order": {"agree": 1, "disagree": 0}, "mean_difference": -0.32, "mean_absolute_difference_as_percent_of_the_mean_size": 12.1, "mean_absolute_difference_in_changes_between_members_as_percent_of_their_mean_size": 15.4}, "HSE06-D3(BJ) against r²SCAN+rVV10": {"on_each_member's_sign": {"agree": 2, "disagree": 0}, "on_each_pair's_order": {"agree": 1, "disagree": 0}, "mean_difference": 0.14, "mean_absolute_difference_as_percent_of_the_mean_size": 5.3, "mean_absolute_difference_in_changes_between_members_as_percent_of_their_mean_size": 10.3}, "ωB97M-V against r²SCAN+rVV10": {"on_each_member's_sign": {"agree": 2, "disagree": 0}, "on_each_pair's_order": {"agree": 1, "disagree": 0}, "mean_difference": -0.01, "mean_absolute_difference_as_percent_of_the_mean_size": 1.1, "mean_absolute_difference_in_changes_between_members_as_percent_of_their_mean_size": 7.7}}}, {"quantity": "the energy of the fastest reaction's top on the layer with one molecule missing, from the reactants, in eV", "methods_and_checks": ["Plane-wave PAW DFT on slabs in the DFT code. Learned potentials proposed the structures, r²SCAN+rVV10 converged them, and any other method is a single point on those. Energies have no zero-point terms. Each member has the fastest of its searched reactions, by transition-state theory at 250 °C and 10 Pa, so the sort can change along the series. A product can fall back until its by-product leaves, or until a further step uses it up, which is assumed to take a second. An H atom that splits off an arriving molecule on a metal is assumed not to return. The layer is one packing in a small periodic cell, on an ideal slab, and a missing molecule repeats in every cell. A real layer has a range of gaps, and boundaries and dirt, and can spread aside to make room. A co-reactant can also change it, as by hydrolysing a silane's remaining ligands. So these numbers don't say whether a real film grows. No barrier in a layer has been checked against a measurement. Forty cases on layers were searched again, from another seed and with twice the effort. In r²SCAN+rVV10, 76 bound states moved by 0.06 eV on average (5% of the binding), and three were lower by 0.2 to 0.9 eV. 126 reactions' tops moved by 0.15 eV (13% of their mean distance from the gas's level): 12 were lower by 0.2 to 1.3 eV, and 14 higher by 0.2 to 1.0. So the fastest rate at 250 °C moved over a hundredfold on 17 of 75 faces. Both searches share their potentials and their rules for sites, and can miss the same path. These are calculated steps on ideal slabs, and no forecast of whether or where a film grows, even where the methods agree. A rule that we built on such steps called 22 of 50 published cases of selective deposition rightly (44%), where always saying “no selectivity” gets 25."], "members": [{"member": "SiMe₂(NMe₂)₂ [bis(dimethylamino)dimethylsilane]", "note": "O–H* + MoCp₂H₂ → O–MoH(C₅H₅)₂* + H₂. Somewhere on its path other bonds changed too, or an inhibitor was pushed up.", "r²SCAN+rVV10": 1.91, "rev-vdW-DF2": 1.95, "optB88-vdW": 1.55, "HSE06-D3(BJ)": 1.9, "ωB97M-V": 1.91}, {"member": "SiMe₃(NMe₂) [(dimethylamino)trimethylsilane]", "note": "O–H* + MoCp₂H₂ → O–MoH(C₅H₅)₂* + H₂.", "r²SCAN+rVV10": 1.76, "rev-vdW-DF2": 1.8, "optB88-vdW": 1.41, "HSE06-D3(BJ)": 1.88, "ωB97M-V": 1.87}], "agreement": {"margin": 0.1, "all methods": {"on_each_member's_sign": {"agree": 2, "disagree": 0}, "on_each_pair's_order": {"agree": 0, "disagree": 0, "too_close_to_tell": 1}}, "rev-vdW-DF2 against r²SCAN+rVV10": {"on_each_member's_sign": {"agree": 2, "disagree": 0}, "on_each_pair's_order": {"agree": 1, "disagree": 0}, "mean_difference": 0.04, "mean_absolute_difference_as_percent_of_the_mean_size": 2.2, "mean_absolute_difference_in_changes_between_members_as_percent_of_their_mean_size": 0.0}, "optB88-vdW against r²SCAN+rVV10": {"on_each_member's_sign": {"agree": 2, "disagree": 0}, "on_each_pair's_order": {"agree": 1, "disagree": 0}, "mean_difference": -0.355, "mean_absolute_difference_as_percent_of_the_mean_size": 19.3, "mean_absolute_difference_in_changes_between_members_as_percent_of_their_mean_size": 6.7}, "HSE06-D3(BJ) against r²SCAN+rVV10": {"on_each_member's_sign": {"agree": 2, "disagree": 0}, "on_each_pair's_order": {"agree": 0, "disagree": 0, "too_close_to_tell": 1}, "mean_difference": 0.055, "mean_absolute_difference_as_percent_of_the_mean_size": 3.5, "mean_absolute_difference_in_changes_between_members_as_percent_of_their_mean_size": 86.7}, "ωB97M-V against r²SCAN+rVV10": {"on_each_member's_sign": {"agree": 2, "disagree": 0}, "on_each_pair's_order": {"agree": 0, "disagree": 0, "too_close_to_tell": 1}, "mean_difference": 0.055, "mean_absolute_difference_as_percent_of_the_mean_size": 3.0, "mean_absolute_difference_in_changes_between_members_as_percent_of_their_mean_size": 73.3}}}]}